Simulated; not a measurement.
{"material": "C2/m CuAl(001) on I-43m Li₃NbO₄(100)", "family": "metals on semiconductors and insulators", "design": {"substrate": "Li3NbO4", "film": "CuAl", "fit": 1}, "method": "One abrupt interface between two stoichiometric slabs in vacuum, at 0 K, with the film strained to the substrate. Indices are on the axes of each space group's standard setting. Each crystal was relaxed beforehand in r²SCAN+rVV10 in VASP. The learned potential PET-MAD ranked its faces and endings, and with D3 chose the arrangement, and but for magnetic metals and some other magnets set the film's thinning and inner displacements and each slab's far face, which DFT holds as they are. r²SCAN+rVV10 in our DFT code (PAW, 480 eV, dipole correction) relaxed up to 6 Å on each side of the interface, and the same atoms of each slab alone, for up to three pairs of endings. The values are those of the pair with the highest work of separation less the cost of its two cuts, which is the potential's less what the bare slabs gain in DFT. Band edges are those of the unstrained bulk crystals in HSE06, plus any spin–orbit shift from r²SCAN in VASP, lined up by the atoms' potentials in each slab's middle, and followed to the interface along any field there.", "check_against_measurements": {"summary": "The barriers were compared with published measurements on 249 pairs, whatever face was measured and with a pair's two barriers related by its measured gap, and were 0.45 eV off for electrons and 0.53 for holes (root mean square), with the largest misses on wide gaps. Their differences between two substrates under one metal beat predicting none, though for electrons only narrowly without the gaps of over 5 eV, but those between two metals on one substrate didn't: they were 0.44 eV off against 0.38, though 70% of those measured at 0.2 eV or more had the right sign. The works were compared with those of 62 pairs, mostly from liquid drops on ceramics or glass and then raised by 28% (the median by which the solid metals' calculated surface energies exceed their liquids' measured surface tensions), and were 0.76 J/m² too high on average, most of all on nitrides, SiC and diamond, and their differences were worse than predicting none (1.04 against 0.54 J/m²). The dipole is unchecked. Where two metals' barriers were calculated to differ by 0.65 eV or more, the measured difference was typically a third of that, so a ranking of metals is the calculation's, and may not hold in real contacts. The 25 electron barriers that were calculated at 0.6 eV or less, with 1.5 eV or more for holes, were 0.5 eV too low on average. About a fifth of the library was added after this comparison: most of its magnets, ordered alloys and semimetals, every crystal of over 24 atoms, and those with Pr, Nd or a noble gas. Eleven electron barriers with those metals, seven of them Cr's, were then 0.77 eV off, or 0.43 without Cr on BN, which was 2.2 eV too low. Three more were stopped unfinished.", "properties": {"electron barrier": {"bar": "missed, with an error in a change of substrate of 0.63 eV, against a bar of 0.40 and 1.31 for predicting no change", "least_change_taken_as_resolved": "0.65 eV"}, "hole barrier": {"bar": "missed, with an error in a change of substrate of 0.80 eV, against a bar of 0.40 and 1.71 for predicting no change", "least_change_taken_as_resolved": "0.8 eV"}}, "failed": {"a barrier's change between two metals on one substrate": "an error of 0.44 eV, against a bar of 0.40 and 0.38 for predicting no change", "work of separation": "an error in a change of 1.04 J/m², against a bar of 0.45 and 0.54 for predicting no change"}}, "known_limit": "Against measurements of liquid metals on crystals with a gap, this method's works of separation did worse than predicting no change. They are those of ideal, clean faces, and can be many times the measured ones, above all on diamond, SiC and nitrides.", "warnings": ["Only those faces of Li₃NbO₄ that have small cells were tried, so it may have one of lower energy.", "Nothing tests how far the two crystals would react in time, or whether this interface could be grown. Other faces, endings or oxygen contents can give very different values."], "substrate": {"formula": "Li3NbO4", "space_group": "I-43m", "lattice_lengths_A": [8.359, 8.359, 8.359], "face": "(100)", "cells_in_the_ending": 1, "outer_planes_before_relaxing": "Li₆Nb₂O₈, Li₆Nb₂O₈ at 2.3 Å", "on_the_relaxed_bare_face": "each element's outermost atom lies at a depth of 0.0 Å for O, 0.1 Å for Li and 0.4 Å for Nb", "hse06_gap_eV": 5.48, "r2scan_rvv10_gap_without_spin_orbit_coupling_eV": 4.44, "spin_orbit_coupling_included": true, "bare_ionisation_energy_eV": 7.31, "bare_electron_affinity_eV": 1.83}, "film": {"formula": "CuAl", "space_group": "C2/m", "lattice_lengths_A": [11.932, 4.062, 6.834], "face": "(001)", "cells_in_the_ending": 1, "outer_planes_before_relaxing": "CuAl₂, Cu₂ at 1.3 Å, Al₂ at 2.7 Å", "on_the_relaxed_bare_face": "each element's outermost atom lies at a depth of 0.0 Å for Al and 0.0 Å for Cu", "note": "The lattice lengths are the unstrained crystal's, and the bare levels the strained film's.", "bare_work_function_eV": 3.89}, "fit": "3 cells of CuAl(001) on 1 of Li₃NbO₄(100), with [130] along [001], in 69.9 Å² and 250 atoms; the film is strained by −0.9% and −3.0% in the plane and +1.6% along its normal", "values": {"electron_barrier_eV": 0.74, "hole_barrier_eV": 4.74, "work_of_separation_J_per_m2": 0.96, "shortest_distance_across_A": 1.89, "interface_dipole_eV": 1.32}, "standard_errors": {}, "definitions": {"electron_barrier_eV": "The substrate's conduction edge less the Fermi level.", "hole_barrier_eV": "The Fermi level less the substrate's valence edge.", "work_of_separation_J_per_m2": "The energy to part the interface into two relaxed slabs, with the film still strained.", "shortest_distance_across_A": "The shortest distance between an atom of the substrate and one of the film.", "interface_dipole_eV": "How far joining raises the film's levels against the substrate's, from where a common vacuum level puts them."}, "search": ["the learned potential PET-MAD, with D3's dispersion, relaxed 48 placings of 3 pairs of endings, and has a work of separation of 1.26 J/m² for this one", "Li₃NbO₄ ends, before relaxing and in one cell of its face, in Li₆Nb₂O₈, Li₆Nb₂O₈ at 2.3 Å", "CuAl ends, before relaxing and in one cell of its face, in CuAl₂, Cu₂ at 1.3 Å, Al₂ at 2.7 Å"], "other_endings": ["in the same DFT with CuAl ending in Cu₂, Al₂ at 1.4 Å, Al at 1.7 Å, Cu₂ at 3.0 Å, which ranks 0.14 J/m² behind: electron barrier 0.99 eV, hole barrier 4.49 eV, dipole +1.61 eV and work of separation 0.81 J/m², with a bare work function of 4.43 eV for CuAl and Cu–O nearest across (its joined cell's furthest atom, of Li, moved 0.27 Å)", "in the same DFT with CuAl ending in Cu₂, CuAl₂ at 1.3 Å, Cu₂ at 2.7 Å, which ranks 0.38 J/m² behind: electron barrier 1.52 eV, hole barrier 3.96 eV, dipole +1.47 eV and work of separation 0.69 J/m², with a bare work function of 4.82 eV for CuAl and Cu–O nearest across (its joined cell's furthest atom, of Li, moved 0.34 Å)"], "bonding": "shortest distance across 1.89 Å (Al–O, the film's atom first); contacts within 1.17 times their covalent radii and 0.7 Å of both atoms' shortest: Al–O 5.7 per nm² at 1.89–1.92 Å, Cu–Nb 2.9 per nm² at 2.57–2.81 Å, Cu–Li 1.4 per nm² at 2.72 Å", "structure": {"cell_A": [[8.359, 0.0, 0.0], [0.0, 8.359, 0.0], [0.0, 0.0, 50.4]], "symbols": "Li Li O O Li Li Li Li O O O O O O Nb Nb Nb Nb O O O O O O Li Li Li Li O O Li Li Li Li O O Li Li Li Li O O O O O O Nb Nb Nb Nb O O O O O O Li Li Li Li O O Li Li Li Li O O Li Li Li Li O O O O O O Nb Nb Nb Nb O O O O O O Li Li Li Li O O Li Li Li Li O O Li Li Li Li O O O O O O Nb Nb Nb Nb O O O O O O Li Li Li Li O O Li Li Li Li O O Li Li Li Li O O O O O O Nb Nb Nb Nb O O O O O O Li Li Li Li O O Li Li Cu Cu Al Al Al Cu Cu Al Cu Al Cu Cu Al Al Al Cu Cu Al Cu Al Cu Cu Al Al Al Cu Cu Al Cu Al Cu Cu Al Al Al Cu Cu Al Cu Al Cu Cu Al Al Al Cu Cu Al Cu Al Cu Cu Al Al Al Cu Cu Al Cu Al Cu Cu Al Al Al Cu Cu Al Cu Al Cu Cu Al Al Al Cu Cu Al Cu Al Cu Cu Al Al Al Cu Cu Al Cu Al", "substrate_atoms": 160, "positions_from_the_learned_potential_A": [[7.3, 1.06, 6.79], [1.06, 7.3, 6.8], [3.27, 3.27, 6.68], [5.09, 5.08, 6.67], [7.44, 5.17, 6.77], [0.92, 3.19, 6.77], [5.17, 7.45, 6.77], [3.19, 0.91, 6.77], [1.2, 5.18, 6.74], [7.16, 3.18, 6.74], [5.18, 1.19, 6.74], [3.18, 7.16, 6.73], [7.32, 7.32, 6.92], [1.04, 1.03, 6.92], [5.29, 3.07, 7.01], [3.07, 5.29, 7.01], [1.19, 1.18, 8.76], [7.18, 7.17, 8.76], [3.14, 5.23, 8.86], [5.23, 3.13, 8.86], [3.05, 1.03, 8.92], [5.31, 7.33, 8.92], [7.32, 5.31, 8.92], [1.03, 3.05, 8.92], [5.06, 1.0, 8.94], [3.3, 7.36, 8.94], [7.36, 3.29, 8.94], [1.0, 5.06, 8.94], [7.41, 0.95, 8.99], [0.95, 7.4, 8.99], [3.16, 3.16, 9.11], [5.2, 5.2, 9.11], [3.16, 5.2, 10.87], [5.2, 3.16, 10.87], [7.41, 7.41, 10.91], [0.95, 0.95, 10.91], [3.29, 1.0, 10.96], [5.07, 7.36, 10.96], [1.0, 3.28, 10.96], [7.36, 5.07, 10.96], [5.32, 1.03, 10.99], [3.04, 7.33, 10.99], [1.03, 5.32, 10.99], [7.33, 3.04, 10.99], [3.15, 3.15, 11.09], [5.21, 5.21, 11.09], [1.18, 7.18, 11.13], [7.18, 1.18, 11.13], [5.36, 5.36, 12.95], [3.0, 3.0, 12.95], [7.33, 1.03, 12.99], [1.03, 7.33, 12.99], [7.22, 5.21, 13.1], [1.14, 3.15, 13.1], [3.15, 1.14, 13.1], [5.21, 7.22, 13.1], [0.89, 5.19, 13.12], [7.47, 3.17, 13.12], [3.17, 7.47, 13.12], [5.19, 0.89, 13.12], [3.23, 5.13, 13.18], [5.13, 3.23, 13.18], [7.35, 7.35, 13.24], [1.01, 1.01, 13.24], [7.35, 1.01, 15.02], [1.01, 7.35, 15.02], [3.23, 3.23, 15.08], [5.13, 5.13, 15.08], [7.47, 5.19, 15.14], [0.89, 3.17, 15.14], [5.19, 7.47, 15.14], [3.17, 0.89, 15.14], [1.14, 5.21, 15.16], [7.22, 3.15, 15.16], [5.21, 1.14, 15.16], [3.15, 7.22, 15.16], [7.33, 7.33, 15.27], [1.03, 1.03, 15.27], [5.36, 3.0, 15.31], [3.0, 5.36, 15.31], [1.18, 1.18, 17.13], [7.18, 7.18, 17.13], [3.15, 5.21, 17.17], [5.21, 3.15, 17.17], [3.04, 1.03, 17.28], [5.32, 7.33, 17.28], [7.33, 5.32, 17.28], [1.03, 3.04, 17.28], [5.07, 1.01, 17.3], [3.29, 7.35, 17.3], [7.35, 3.29, 17.3], [1.01, 5.07, 17.3], [7.41, 0.95, 17.36], [0.95, 7.41, 17.36], [3.17, 3.17, 17.42], [5.19, 5.19, 17.42], [3.17, 5.19, 19.2], [5.19, 3.17, 19.2], [7.41, 7.41, 19.26], [0.95, 0.95, 19.26], [3.29, 1.01, 19.32], [5.07, 7.35, 19.32], [1.01, 3.29, 19.32], [7.35, 5.07, 19.32], [5.32, 1.03, 19.34], [3.04, 7.33, 19.34], [1.03, 5.32, 19.34], [7.33, 3.04, 19.34], [3.15, 3.15, 19.45], [5.21, 5.21, 19.45], [1.18, 7.18, 19.49], [7.18, 1.18, 19.49], [5.35, 5.36, 21.3], [2.99, 2.99, 21.3], [7.32, 1.0, 21.37], [1.0, 7.32, 21.37], [7.22, 5.23, 21.47], [1.13, 3.14, 21.47], [3.14, 1.13, 21.47], [5.23, 7.22, 21.47], [0.86, 5.2, 21.44], [7.48, 3.17, 21.45], [3.17, 7.48, 21.45], [5.2, 0.87, 21.45], [3.23, 5.13, 21.52], [5.13, 3.23, 21.53], [7.33, 7.33, 21.34], [0.99, 0.99, 21.56], [7.34, 0.95, 23.35], [0.96, 7.34, 23.35], [3.23, 3.23, 23.42], [5.15, 5.15, 23.47], [7.42, 5.24, 23.45], [0.85, 3.18, 23.47], [5.24, 7.42, 23.47], [3.18, 0.86, 23.47], [1.09, 5.27, 23.53], [7.24, 3.17, 23.52], [5.27, 1.09, 23.53], [3.16, 7.24, 23.52], [7.26, 7.28, 24.02], [0.92, 0.92, 23.73], [5.37, 2.97, 23.6], [2.97, 5.37, 23.6], [1.25, 1.26, 25.55], [7.26, 7.23, 25.88], [3.11, 5.21, 25.45], [5.22, 3.13, 25.46], [3.08, 1.05, 25.5], [5.24, 7.32, 26.05], [7.34, 5.24, 26.08], [1.04, 3.09, 25.49], [5.09, 1.06, 25.64], [3.24, 7.35, 25.53], [7.34, 3.23, 25.54], [1.05, 5.08, 25.59], [7.41, 1.02, 26.04], [1.0, 7.41, 26.05], [3.24, 3.21, 25.57], [5.08, 5.1, 25.62], [3.49, 8.31, 43.73], [6.03, 0.2, 43.66], [1.93, 1.51, 42.52], [4.64, 1.59, 42.41], [4.76, 7.04, 42.08], [3.43, 2.8, 40.78], [3.18, 0.27, 40.76], [7.1, 7.49, 39.51], [4.7, 7.1, 39.46], [5.08, 1.15, 39.46], [3.45, 2.77, 38.2], [3.2, 0.26, 38.11], [4.66, 7.13, 36.88], [1.88, 1.56, 36.64], [4.68, 1.57, 36.4], [6.14, 0.08, 35.17], [5.89, 5.93, 35.08], [4.26, 7.54, 33.81], [4.64, 1.59, 33.79], [2.24, 1.21, 33.77], [6.17, 0.06, 32.5], [5.9, 5.88, 32.44], [4.64, 1.61, 31.28], [4.68, 7.15, 30.83], [1.88, 1.68, 30.75], [3.24, 0.1, 29.37], [5.7, 0.53, 29.35], [4.01, 2.2, 28.55], [4.63, 4.59, 28.29], [4.96, 7.02, 27.88], [0.7, 5.53, 43.73], [3.24, 5.77, 43.66], [7.5, 7.09, 42.52], [1.85, 7.16, 42.41], [1.97, 4.26, 42.08], [0.64, 0.02, 40.78], [0.39, 5.84, 40.76], [4.32, 4.7, 39.51], [1.91, 4.32, 39.46], [2.3, 6.72, 39.46], [0.67, 8.35, 38.2], [0.41, 5.83, 38.11], [1.87, 4.34, 36.88], [7.45, 7.14, 36.64], [1.89, 7.14, 36.4], [3.35, 5.66, 35.17], [3.1, 3.14, 35.08], [1.48, 4.76, 33.81], [1.86, 7.16, 33.79], [7.81, 6.78, 33.77], [3.41, 5.64, 32.51], [3.12, 3.11, 32.45], [1.9, 7.25, 31.2], [1.75, 4.48, 31.03], [7.51, 7.07, 30.95], [0.53, 5.71, 29.42], [3.0, 6.08, 29.25], [1.29, 7.54, 27.9], [1.6, 1.57, 28.33], [2.18, 4.03, 28.35], [6.28, 2.74, 43.73], [0.46, 2.98, 43.66], [4.72, 4.3, 42.52], [7.43, 4.38, 42.41], [7.54, 1.47, 42.08], [6.22, 5.59, 40.78], [5.96, 3.06, 40.76], [1.53, 1.91, 39.51], [7.49, 1.53, 39.46], [7.87, 3.94, 39.46], [6.24, 5.56, 38.2], [5.98, 3.04, 38.11], [7.45, 1.56, 36.88], [4.67, 4.35, 36.64], [7.46, 4.35, 36.4], [0.57, 2.87, 35.17], [0.31, 0.35, 35.08], [7.05, 1.97, 33.81], [7.43, 4.37, 33.79], [5.02, 4.0, 33.77], [0.59, 2.83, 32.5], [0.35, 0.33, 32.45], [7.33, 4.32, 31.21], [7.45, 1.52, 30.8], [4.54, 4.36, 30.72], [6.13, 2.99, 29.35], [0.15, 3.25, 29.3], [7.05, 4.96, 27.93], [7.3, 7.32, 28.61], [7.56, 1.28, 27.87]], "relaxed_positions_A": [[7.3, 1.06, 6.79], [1.06, 7.3, 6.8], [3.27, 3.27, 6.68], [5.09, 5.08, 6.67], [7.44, 5.17, 6.77], [0.92, 3.19, 6.77], [5.17, 7.45, 6.77], [3.19, 0.91, 6.77], [1.2, 5.18, 6.74], [7.16, 3.18, 6.74], [5.18, 1.19, 6.74], [3.18, 7.16, 6.73], [7.32, 7.32, 6.92], [1.04, 1.03, 6.92], [5.29, 3.07, 7.01], [3.07, 5.29, 7.01], [1.19, 1.18, 8.76], [7.18, 7.17, 8.76], [3.14, 5.23, 8.86], [5.23, 3.13, 8.86], [3.05, 1.03, 8.92], [5.31, 7.33, 8.92], [7.32, 5.31, 8.92], [1.03, 3.05, 8.92], [5.06, 1.0, 8.94], [3.3, 7.36, 8.94], [7.36, 3.29, 8.94], [1.0, 5.06, 8.94], [7.41, 0.95, 8.99], [0.95, 7.4, 8.99], [3.16, 3.16, 9.11], [5.2, 5.2, 9.11], [3.16, 5.2, 10.87], [5.2, 3.16, 10.87], [7.41, 7.41, 10.91], [0.95, 0.95, 10.91], [3.29, 1.0, 10.96], [5.07, 7.36, 10.96], [1.0, 3.28, 10.96], [7.36, 5.07, 10.96], [5.32, 1.03, 10.99], [3.04, 7.33, 10.99], [1.03, 5.32, 10.99], [7.33, 3.04, 10.99], [3.15, 3.15, 11.09], [5.21, 5.21, 11.09], [1.18, 7.18, 11.13], [7.18, 1.18, 11.13], [5.36, 5.36, 12.95], [3.0, 3.0, 12.95], [7.33, 1.03, 12.99], [1.03, 7.33, 12.99], [7.22, 5.21, 13.1], [1.14, 3.15, 13.1], [3.15, 1.14, 13.1], [5.21, 7.22, 13.1], [0.89, 5.19, 13.12], [7.47, 3.17, 13.12], [3.17, 7.47, 13.12], [5.19, 0.89, 13.12], [3.23, 5.13, 13.18], [5.13, 3.23, 13.18], [7.35, 7.35, 13.24], [1.01, 1.01, 13.24], [7.35, 1.01, 15.02], [1.01, 7.35, 15.02], [3.23, 3.23, 15.08], [5.13, 5.13, 15.08], [7.47, 5.19, 15.14], [0.89, 3.17, 15.14], [5.19, 7.47, 15.14], [3.17, 0.89, 15.14], [1.14, 5.21, 15.16], [7.22, 3.15, 15.16], [5.21, 1.14, 15.16], [3.15, 7.22, 15.16], [7.33, 7.33, 15.27], [1.03, 1.03, 15.27], [5.36, 3.0, 15.31], [3.0, 5.36, 15.31], [1.18, 1.18, 17.13], [7.18, 7.18, 17.13], [3.15, 5.21, 17.17], [5.21, 3.15, 17.17], [3.04, 1.03, 17.28], [5.32, 7.33, 17.28], [7.33, 5.32, 17.28], [1.03, 3.04, 17.28], [5.07, 1.01, 17.3], [3.29, 7.35, 17.3], [7.35, 3.29, 17.3], [1.01, 5.07, 17.3], [7.41, 0.95, 17.36], [0.95, 7.41, 17.36], [3.17, 3.17, 17.42], [5.19, 5.19, 17.42], [3.17, 5.19, 19.2], [5.19, 3.17, 19.2], [7.41, 7.41, 19.26], [0.95, 0.95, 19.26], [3.29, 1.01, 19.32], [5.07, 7.35, 19.32], [1.01, 3.29, 19.32], [7.35, 5.07, 19.32], [5.32, 1.03, 19.34], [3.04, 7.33, 19.34], [1.03, 5.32, 19.34], [7.33, 3.04, 19.34], [3.15, 3.15, 19.45], [5.21, 5.21, 19.45], [1.18, 7.18, 19.49], [7.18, 1.18, 19.49], [5.35, 5.35, 21.31], [2.99, 2.99, 21.31], [7.32, 1.0, 21.35], [1.0, 7.32, 21.35], [7.22, 5.23, 21.46], [1.13, 3.14, 21.46], [3.15, 1.13, 21.46], [5.23, 7.22, 21.46], [0.86, 5.2, 21.48], [7.48, 3.17, 21.49], [3.18, 7.48, 21.49], [5.2, 0.85, 21.49], [3.23, 5.14, 21.5], [5.14, 3.23, 21.51], [7.32, 7.32, 21.42], [0.98, 0.98, 21.66], [7.32, 0.87, 23.45], [0.87, 7.32, 23.44], [3.24, 3.24, 23.4], [5.15, 5.15, 23.44], [7.4, 5.3, 23.54], [0.84, 3.18, 23.49], [5.3, 7.4, 23.57], [3.17, 0.84, 23.5], [1.09, 5.27, 23.51], [7.23, 3.18, 23.52], [5.26, 1.1, 23.52], [3.18, 7.23, 23.52], [7.27, 7.27, 24.05], [0.93, 0.92, 23.69], [5.37, 2.97, 23.61], [2.97, 5.38, 23.61], [1.25, 1.25, 25.54], [7.26, 7.23, 26.01], [3.13, 5.2, 25.44], [5.21, 3.13, 25.45], [3.09, 1.06, 25.5], [5.23, 7.34, 26.05], [7.37, 5.22, 26.08], [1.06, 3.09, 25.47], [5.07, 1.04, 25.65], [3.21, 7.34, 25.59], [7.35, 3.21, 25.59], [1.05, 5.07, 25.63], [7.44, 1.05, 26.02], [1.05, 7.43, 26.04], [3.23, 3.21, 25.65], [5.1, 5.12, 25.68], [3.47, 8.33, 43.8], [6.01, 0.21, 43.73], [1.91, 1.53, 42.6], [4.62, 1.6, 42.48], [4.74, 7.06, 42.16], [3.41, 2.82, 40.85], [3.16, 0.28, 40.83], [7.09, 7.5, 39.58], [4.68, 7.12, 39.54], [5.07, 1.17, 39.53], [3.44, 2.79, 38.27], [3.18, 0.27, 38.18], [4.64, 7.14, 36.95], [1.86, 1.58, 36.71], [4.66, 1.58, 36.47], [6.12, 0.1, 35.24], [5.87, 5.94, 35.15], [4.25, 7.56, 33.88], [4.63, 1.6, 33.86], [2.22, 1.22, 33.84], [6.16, 0.07, 32.57], [5.91, 5.88, 32.48], [4.64, 1.6, 31.31], [4.65, 7.16, 30.87], [1.86, 1.68, 30.75], [3.24, 0.11, 29.4], [5.73, 0.5, 29.37], [4.04, 2.17, 28.53], [4.6, 4.56, 28.29], [4.98, 6.98, 27.9], [0.69, 5.54, 43.8], [3.23, 5.78, 43.73], [7.48, 7.1, 42.6], [1.84, 7.18, 42.48], [1.95, 4.27, 42.16], [0.63, 0.03, 40.85], [0.37, 5.86, 40.83], [4.3, 4.71, 39.58], [1.9, 4.33, 39.54], [2.28, 6.74, 39.53], [0.65, 8.36, 38.27], [0.39, 5.84, 38.18], [1.86, 4.36, 36.95], [7.44, 7.15, 36.71], [1.87, 7.15, 36.47], [3.34, 5.67, 35.24], [3.08, 3.15, 35.15], [1.46, 4.77, 33.88], [1.84, 7.18, 33.86], [7.79, 6.8, 33.84], [3.38, 5.65, 32.57], [3.13, 3.1, 32.47], [1.87, 7.23, 31.22], [1.76, 4.49, 31.05], [7.47, 7.11, 30.94], [0.52, 5.73, 29.45], [3.01, 6.08, 29.23], [1.28, 7.57, 27.92], [1.64, 1.61, 28.3], [2.17, 4.04, 28.35], [6.26, 2.75, 43.8], [0.44, 3.0, 43.73], [4.7, 4.31, 42.6], [7.41, 4.39, 42.48], [7.53, 1.48, 42.16], [6.2, 5.6, 40.85], [5.94, 3.07, 40.83], [1.51, 1.93, 39.58], [7.47, 1.55, 39.54], [7.85, 3.95, 39.53], [6.22, 5.57, 38.27], [5.97, 3.06, 38.18], [7.43, 1.57, 36.95], [4.65, 4.36, 36.71], [7.45, 4.37, 36.47], [0.55, 2.88, 35.24], [0.3, 0.37, 35.15], [7.03, 1.98, 33.88], [7.41, 4.39, 33.86], [5.0, 4.01, 33.84], [0.58, 2.85, 32.55], [0.35, 0.32, 32.48], [7.34, 4.35, 31.22], [7.44, 1.55, 30.85], [4.55, 4.37, 30.75], [6.12, 2.99, 29.37], [0.16, 3.23, 29.3], [7.03, 4.96, 27.95], [7.31, 7.32, 28.57], [7.61, 1.26, 27.89]], "largest_force_eV_per_A": 0.066}, "run_times": ["structure search with the learned potential PET-MAD and D3 (250 atoms): 651 s on 16 vCPUs (AMD EPYC).", "r²SCAN+rVV10 potentials and edges of a bulk crystal in our DFT code (32 atoms): 9 s on 16 vCPUs (AMD EPYC).", "HSE06 band edges of a bulk crystal in our DFT code (32 atoms): 17 s on 60 vCPUs (AMD EPYC).", "r²SCAN+rVV10 relaxation of a slab in our DFT code, 7 runs (90 to 250 atoms): 85 to 1,569 s each on 16 vCPUs (AMD EPYC, Intel Xeon).", "r²SCAN+rVV10 single point of a slab in our DFT code, 3 runs (250 atoms): 281 to 348 s each on 60 vCPUs (Intel Xeon).", "r²SCAN+rVV10 single point of a slab in our DFT code, 4 runs (90 to 160 atoms): 60 to 118 s each on 16 vCPUs (AMD EPYC, Intel Xeon)."]}